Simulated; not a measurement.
{"formula": "Hf3Au4Si2", "space_group": "P-62m", "property": "plasma frequency and Fermi velocity", "method": {"name": "r²SCAN", "program": "The DFT code and BoltzTraP2 26.3.1", "known_error": "In our tests on 28 metals, its plasma frequencies missed the measured ones by 13% in the median and were mostly too high, most of all in the magnets Fe and FeSn, at 1.7 and 2.6 times the measured."}, "notes": ["BoltzTraP2 interpolated the bands from 288 irreducible k-points. The sums over the Fermi surface are at 300 K, without spin–orbit coupling. The plasma frequency is Drude's, unscreened. All electrons are taken to have one mean free path λ, which isn't calculated. Correlations that make electrons heavier are left out."], "structure": {"cell": {"a": 6.73, "c": 4.066}, "sites": [["Hf", "3f", 0.4132, 0, 0], ["Au", "1a", 0, 0, 0], ["Au", "3g", 0.7217, 0, 0.5], ["Si", "2d", "1/3", "2/3", 0.5]], "relaxed_in": "r²SCAN", "starting_structure": "a guess, made by putting other elements into another crystal's structure, and relaxing or resizing it with learned potentials"}, "values": {"plasma_frequency_eV": 2.51, "rms_fermi_velocity_1e5_m_per_s": 3.57, "resistivity_times_mean_free_path_1e-16_ohm_m2": 28.8, "lowest_plasma_frequency_eV": 2.42, "highest_plasma_frequency_eV": 2.68, "resistivity_times_mean_free_path_along_best_axis_1e-16_ohm_m2": 25.4, "resistivity_times_mean_free_path_along_worst_axis_1e-16_ohm_m2": 30.9}, "ground_state": {"method": "r²SCAN", "program": "dft", "energy_above_hull_meV_per_atom": 52, "magnetic_order": "none"}, "notes_on_the_results": {"notes": ["The plasma frequency is 2.42 eV in the ab plane and 2.68 along c, with a root mean square of 2.51. On their own k-mesh, these sums have 0.33 states per eV and atom at the Fermi level.", "The resistivity times λ is 30.9 × 10⁻¹⁶ Ω m² in the ab plane and 25.4 along c, with a harmonic mean of 28.8."]}, "run_times": {"this_property": ["r²SCAN single point with band energies, 2 runs (9 atoms, 360 k-points): 24 s (bands at 56 k-points) and 33 s (bands at 126 k-points) on 4 vCPUs (AMD EPYC).", "r²SCAN single point with band energies, 3 runs (9 atoms, 360 k-points): from 19 s (bands at 288 k-points) to 28 s (bands at 320 k-points) on 16 vCPUs, summing to 70 s.", "BoltzTraP2, band interpolation and Boltzmann transport, 3 runs (9 atoms, 5 bands): from 2 s (126 irreducible k-points) to 3 s (288 irreducible k-points) on 4 vCPUs (AMD EPYC), summing to 8 s.", "Together these used 23 vCPU-minutes."]}}